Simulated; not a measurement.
{"reaction": "Nb((CH3)3CN)(N(CH3)2)3 + Al(CH3)2Cl → Nb((CH3)3CN)(N(CH3)2)2Cl + Al(N(CH3)2)(CH3)2", "what": "Exchange of ligands in the gas: N(CH3)2 on Nb changes places with Cl on the Al of Al(CH3)2Cl.", "abbreviations": {"(CH3)3CN": "tert-butylimido, bound by N"}, "about": "One reaction of two uncharged molecules in the gas. The first is a precursor for atomic layer or chemical vapour deposition, a fragment of one or the product of its earlier exchanges, and the other a co-reactant, etchant, by-product or radical that it may meet. Such reactions run where doses overlap, and are only analogues of those on a surface. The reaction was listed by rule, so the same pair may react faster in another way, and its molecules may never have been made. Each is taken as a monomer, though some, such as BH3 and many of Al's, dimerise. Formulas show which atoms are joined, and no multiple bonds.", "method": {"program": "PySCF 2.15.1, in Gaussian basis sets with density fitting. Elements beyond Kr have scalar-relativistic core potentials, and lighter ones no relativity.", "search": "The learned potential OrbMol-v2 searched each molecule's shapes, conformers and spins. It sought the path from random guesses with the bonds half made, and by drawing the free molecules together, and followed each saddle down on both sides. Isomers of one complex are taken to interconvert freely.", "structures": "The lowest few forms of each molecule and the lowest path's saddles were relaxed in ωB97X-D3(BJ), in def2-TZVP with def2-SVP on C and H. So were that path's intermediates, and the reactants' complex and the deepest one where the potential binds them by over 34 kJ/mol, in one whole spin. That functional also gave the harmonic vibrations (by finite differences), the dipoles, the Mayer bond orders and the Hirshfeld charges, whose free atoms are spherical, spin-restricted Hartree–Fock ones.", "energies": "Single points on those structures in def2-TZVPD, with no counterpoise correction. ωB97M-V is the main method, and each molecule has the spin that is lowest in it. Open shells are unrestricted, and so is a singlet saddle, pair's complex or molecule with a partly filled d shell, where ωB97X-D3(BJ) finds that lower. Those states were tested for stability only in that functional, from which the others start. The d⁰ molecules of Cr, Ru and Os were tested too, unless a doubt says otherwise, but are taken as open shells only where all four functionals prefer that by 8 kJ/mol or more, since exact exchange favours it. Other singlet molecules are restricted and untested. r²SCAN has no exact exchange, and usually puts barriers too low. Spin–orbit coupling is left out, but for the levels of free O, OH and halogen atoms, which are from separate first-order PBE0 runs in our DFT code.", "thermal_terms": "Ideal gases at 1 bar, of rigid rotors with unscaled harmonic vibrations, each in one conformer. The entropy of modes under about 100 cm⁻¹ is damped by Grimme's formula. All the methods share these terms.", "rates": "Transition-state theory from the free reactants over each saddle, with Eckart's tunnelling. That is in series with their meeting, as hard spheres 5 Å across, and with the products' parting, by detailed balance with such a meeting (or for a single product, with its falling apart at kT/h). They're forward rates, in the limit of high pressure, with any complex in a steady state. An error of 10 kJ/mol changes one eightfold at 300 °C. The shared entropies' error can be tenfold too, and isn't in the spread."}, "known_errors": ["Against measurements on small molecules, ωB97M-V missed three of our five marks. Its reaction enthalpies are off by 7 kJ/mol on average (8%) in 27 cases with no transition metal, which passed, and by 20 (24%) in 14 with one, which missed. Its 16 rates of abstraction are off threefold on average, which passed. Its 12 other rates are off twentyfold, and their changes between like cases by 106%, which missed. The worst are its only two of transition metals: Ti(NMe2)4 with NH3 is ten million times too slow, for no known reason, and Fe(CO)4 with H2, which changes spin, 20,000 times too fast. Its 20 activation energies are off by 7 kJ/mol (42%), which missed. In that order CCSD(T), which lacks that Ti case, is off by 6%, 16%, elevenfold, eightfold and 21%. Four more cases have no calculated rate. Nearly all the rates are of silanes and germanes, and none is of Mo, W, Ru, Rh or Ir, nor of an exchange between centres, a silylation, an addition to an oxo or a transfer of O.", "In 47 random cases with a rate, most of them small, a separate search from other random starts gave one over ten times higher in 1 (2%), by 300,000 times, and over ten times lower in 2.", "DFT refines only the potential's lowest saddle for a stage, unless that fails. "], "molecules": {"Nb((CH3)3CN)(N(CH3)2)3": {"spin": "singlet", "reacting_bonds": ["Nb–N 2.00 Å, order 0.85"], "charges_e": ["Nb +0.78"], "dipole_D": 0.88, "symmetry_number": 3}, "Al(CH3)2Cl": {"spin": "singlet", "reacting_bonds": ["Al–Cl 2.11 Å, order 1.14"], "charges_e": ["Al +0.58"], "dipole_D": 2.18, "symmetry_number": 2}, "Nb((CH3)3CN)(N(CH3)2)2Cl": {"spin": "singlet", "reacting_bonds": ["Nb–Cl 2.36 Å, order 0.91"], "charges_e": ["Nb +0.74"], "dipole_D": 3.22, "symmetry_number": 1}, "Al(N(CH3)2)(CH3)2": {"spin": "singlet", "reacting_bonds": ["Al–N 1.78 Å, order 1.14"], "charges_e": ["Al +0.57"], "dipole_D": 0.17, "symmetry_number": 2}}, "reaction_enthalpy_at_298_K_kJ_mol": {"ωB97M-V": -24.6, "PW6B95-D3(BJ)": -25.3, "PBE0-D3(BJ)": -24.9, "r²SCAN-D4": -26.9, "range": "2.3 kJ/mol, 9% of their mean size", "signs": "agree"}, "of_which_zero_point_kJ_mol": 3.1, "reaction_entropy_at_298_K_J_mol_K": -0.2, "ωB97M-V_reaction_free_energy_at_1_bar_kJ_mol": {"100 °C": -24.6, "200 °C": -24.7, "300 °C": -24.8, "400 °C": -25.0}, "paths": [{"whole_spin": "singlet", "tries": 100, "path": "The lowest found. A lower one may exist.", "stages": [{"no_barrier": "On the potential the free reactants can fall together into an intermediate with both the old and the new bonds with no barrier. ωB97X-D3(BJ) single points at 18 places on that approach, from +10 to -179 kJ/mol over those molecules in their lowest spins, show none over 4 kJ/mol, though one between two of them wouldn't show, and that functional and basis tend to bind more than ωB97M-V does."}, {"no_barrier": "On the potential the free products can fall together into an intermediate with both the old and the new bonds with no barrier. ωB97X-D3(BJ) single points at 24 places on that approach, from +7 to -150 kJ/mol over those molecules in their lowest spins, show none over 4 kJ/mol, though one between two of them wouldn't show, and that functional and basis tend to bind more than ωB97M-V does."}], "lowest_complexes_found": [{"what": "the products' complex", "enthalpy_over_the_free_reactants_at_298_K_kJ_mol": {"ωB97M-V": -202.8, "PW6B95-D3(BJ)": -199.6, "PBE0-D3(BJ)": -194.2, "r²SCAN-D4": -191.7, "range": "11.1 kJ/mol, 6% of their mean size", "signs": "agree"}, "entropy_at_298_K_J_mol_K": -236.0, "parting": ["Nb–N 2.26 Å, order 0.50", "Al–Cl 4.83 Å, order 0.00"], "forming": ["Nb–Cl 2.40 Å, order 0.95", "Al–N 1.94 Å, order 0.59"], "other_bonds_between_the_two": ["N–Al 1.94 Å, order 0.56"], "charge_on_the_first_reactants_atoms_e": 0.32}, {"what": "an intermediate with both the old and the new bonds", "enthalpy_over_the_free_reactants_at_298_K_kJ_mol": {"ωB97M-V": -154.1, "PW6B95-D3(BJ)": -154.6, "PBE0-D3(BJ)": -151.1, "r²SCAN-D4": -150.2, "range": "4.4 kJ/mol, 3% of their mean size", "signs": "agree"}, "entropy_at_298_K_J_mol_K": -212.1, "parting": ["Nb–N 2.24 Å, order 0.49", "Al–Cl 2.25 Å, order 0.69"], "forming": ["Nb–Cl 2.70 Å, order 0.49", "Al–N 1.93 Å, order 0.58"], "charge_on_the_first_reactants_atoms_e": 0.19}, {"what": "the reactants' complex", "enthalpy_over_the_free_reactants_at_298_K_kJ_mol": {"ωB97M-V": -155.1, "PW6B95-D3(BJ)": -154.7, "PBE0-D3(BJ)": -149.7, "r²SCAN-D4": -148.3, "range": "6.8 kJ/mol, 4% of their mean size", "signs": "agree"}, "entropy_at_298_K_J_mol_K": -212.6, "parting": ["Nb–N 2.21 Å, order 0.52", "Al–Cl 2.24 Å, order 0.70"], "forming": ["Nb–Cl 2.86 Å, order 0.42", "Al–N 1.94 Å, order 0.57"], "charge_on_the_first_reactants_atoms_e": 0.21}]}], "rates": {"no_saddle": "The methods enter only by the reaction's free energy, so their agreement says nothing of the rate's error.", "°C": [100, 200, 300, 400], "log10_rate_constant_cm3_per_molecule_and_s": {"hard spheres": [-9.6, -9.5, -9.5, -9.5]}, "ωB97M-V_log10_chance_per_collision": [0.0, 0.0, 0.0, 0.0], "ωB97M-V_limited_at_300_°C_by": "the reactants' meeting, so this is only a ceiling, and the need to line up can make the real rate far lower"}, "doubts": ["Some of these results are doubtful; see the notes after them."], "notes_on_the_results": {"doubts": ["At 100 °C and 1 bar a complex's free energy in ωB97M-V is 91 kJ/mol under both the free reactants' and the products'. So once collisions have cooled it the pair can be held there, and the products may come far more slowly than this rate, which counts only free reactants."]}, "run_times": ["search over shapes, conformers and spins, with the learned potential OrbMol-v2, 2 runs (34 to 42 atoms): 142 to 233 s each on 16 vCPUs (AMD EPYC).", "ωB97X-D3(BJ) relaxations and vibrations, and single points in four functionals, in PySCF (42 atoms): 8,097 s on 32 vCPUs (AMD EPYC).", "search over shapes, conformers and spins, with the learned potential OrbMol-v2, 2 runs (10 to 18 atoms): 28 to 38 s each on 4 vCPUs (AMD EPYC).", "ωB97X-D3(BJ) relaxations and vibrations, and single points in four functionals, in PySCF (10 atoms): 141 s on 4 vCPUs (AMD EPYC).", "ωB97X-D3(BJ) relaxations and vibrations, and single points in four functionals, in PySCF (34 atoms): 5,199 s on 16 vCPUs (AMD EPYC).", "ωB97X-D3(BJ) relaxations and vibrations, and single points in four functionals, in PySCF (18 atoms): 494 s on 8 vCPUs (Intel Xeon).", "search for a reaction's path, with the learned potential OrbMol-v2 (52 atoms): 4,530 s on 16 vCPUs (AMD EPYC).", "ωB97X-D3(BJ) single points along a path, in PySCF, 2 runs (52 atoms): 1,834 to 3,023 s each on 32 vCPUs (AMD EPYC).", "ωB97X-D3(BJ) relaxation of a complex, its vibrations, and single points in four functionals, in PySCF, 3 runs (52 atoms): 30,083 to 34,341 s each on 32 vCPUs (AMD EPYC, Intel Xeon)."]}